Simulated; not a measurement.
{"series": "Adsorption of the fluoromethanes on Si(111), with one CH₃ on each top Si atom", "what_changes": "the number of F", "about": "These values are gathered from the members' own records, and the series may have further members that aren't given here. A pair of members is compared in the methods that have both. The methods disagree on it if two put it in opposite orders, each by more than any stated margin, and it's otherwise too close to tell if one is within that margin. Signs are counted likewise. A percentage is null where the mean size is within the margin. Agreement between methods doesn't show that they're right.", "quantities": [{"quantity": "adsorption energy, in eV", "methods_and_checks": ["Plane-wave PAW DFT, with one adsorbate in a periodic slab's cell. A learned potential proposed the poses, r²SCAN+rVV10 relaxed the best, and the other functionals took its lowest structure, which they relaxed again on metals and left as it was elsewhere, so another form may be lower in them. Each value is for the lowest structure found in which the adsorbate stays whole, counted from the clean slab and the free adsorbate, and is negative for binding. A member that reacted in every start, or in effect in its lowest structure, is missing. Reactions weren't searched for and no barrier was calculated, so a member with no remark on a lower product may be only metastable too. Members can also differ in their cell, as each one's coverage shows, and unlike surfaces in their slab's thickness and in how fully they're ended."], "members": [{"member": "CH4", "note": "0.9 per nm²; no bond to the surface; its class is unchecked against measurements", "r²SCAN+rVV10": -0.1, "rev-vdW-DF2": -0.1, "RPBE-D3": -0.11, "HSE06-D3": -0.11, "ωB97M-V": -0.11}, {"member": "CHF3", "note": "0.9 per nm²; no bond to the surface; its class is unchecked against measurements", "r²SCAN+rVV10": -0.18, "rev-vdW-DF2": -0.13, "RPBE-D3": -0.12, "HSE06-D3": -0.13, "ωB97M-V": -0.17}, {"member": "CF4", "note": "0.9 per nm²; no bond to the surface; its class is unchecked against measurements", "r²SCAN+rVV10": -0.16, "rev-vdW-DF2": -0.12, "RPBE-D3": -0.1, "HSE06-D3": -0.11, "ωB97M-V": -0.16}], "agreement": {"margin": 0.05, "all methods": {"on_each_member's_sign": {"agree": 3, "disagree": 0}, "on_each_pair's_order": {"agree": 0, "disagree": 0, "too_close_to_tell": 3}}, "rev-vdW-DF2 against r²SCAN+rVV10": {"on_each_member's_sign": {"agree": 3, "disagree": 0}, "on_each_pair's_order": {"agree": 0, "disagree": 0, "too_close_to_tell": 3}, "mean_difference": 0.03, "mean_absolute_difference_as_percent_of_the_mean_size": 20.5, "mean_absolute_difference_in_changes_between_members_as_percent_of_their_mean_size": 62.5}, "RPBE-D3 against r²SCAN+rVV10": {"on_each_member's_sign": {"agree": 3, "disagree": 0}, "on_each_pair's_order": {"agree": 0, "disagree": 0, "too_close_to_tell": 3}, "mean_difference": 0.0367, "mean_absolute_difference_as_percent_of_the_mean_size": 29.5, "mean_absolute_difference_in_changes_between_members_as_percent_of_their_mean_size": 87.5}, "HSE06-D3 against r²SCAN+rVV10": {"on_each_member's_sign": {"agree": 3, "disagree": 0}, "on_each_pair's_order": {"agree": 0, "disagree": 0, "too_close_to_tell": 3}, "mean_difference": 0.03, "mean_absolute_difference_as_percent_of_the_mean_size": 25.0, "mean_absolute_difference_in_changes_between_members_as_percent_of_their_mean_size": 75.0}, "ωB97M-V against r²SCAN+rVV10": {"on_each_member's_sign": {"agree": 3, "disagree": 0}, "on_each_pair's_order": {"agree": 1, "disagree": 0, "too_close_to_tell": 2}, "mean_difference": 0.0, "mean_absolute_difference_as_percent_of_the_mean_size": 4.5, "mean_absolute_difference_in_changes_between_members_as_percent_of_their_mean_size": 25.0}}}]}